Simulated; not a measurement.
{"material": "I4/mmm Ca₄Sb₂O(001) on P6₃/mmc BaNiO₃(11-20)", "family": "junctions of semiconductors and insulators", "design": {"substrate": "BaNiO3", "film": "Ca4Sb2O", "fit": 1}, "method": "One abrupt interface between two stoichiometric slabs in vacuum, at 0 K, with the film strained to the substrate. Indices are on the axes of each space group's standard setting. Each crystal was relaxed beforehand in r²SCAN+rVV10 in VASP. The learned potential PET-MAD ranked its faces and endings, and with D3 chose the arrangement, and but for magnetic metals and some other magnets set the film's thinning and inner displacements and each slab's far face, which DFT holds as they are. r²SCAN+rVV10 in our DFT code (PAW, 480 eV, dipole correction) relaxed up to 6 Å on each side of the interface, and the same atoms of each slab alone, for up to three pairs of endings. The values are those of the pair with the highest work of separation less the cost of its two cuts, which is the potential's less what the bare slabs gain in DFT. Band edges are those of the unstrained bulk crystals in HSE06, plus any spin–orbit shift from r²SCAN in VASP, lined up by the atoms' potentials in each slab's middle, and followed to the interface along any field there.", "check_against_measurements": {"summary": "The valence offsets were compared with published measurements on 103 pairs, whatever face was measured, and the conduction offsets on 40, many of them derived from measured gaps. They were 0.91 and 0.93 eV off (root mean square). Half of the valence offsets were within 0.38 eV, but 19 missed by over 1 eV, and the worst by 3.9 eV. Sorted afterwards, those with a face that is said to be made neutral by a partly filled plane, or with a warning of a field, did no better than predicting no change, and those with a gap of over 6 eV were about 1.2 eV off. The work and the dipole are unchecked. About a fifth of the library was added after this comparison: most of its magnets, ordered alloys and semimetals, every crystal of over 24 atoms, and those with Pr, Nd or a noble gas.", "properties": {"valence offset": {"bar": "missed, with a mean error in a change of 0.92 eV, against a bar of 0.35 and 1.76 for predicting no change", "least_change_taken_as_resolved": "0.95 eV"}, "conduction offset": {"bar": "missed, with a mean error in a change of 0.70 eV, against a bar of 0.35 and 1.42 for predicting no change", "least_change_taken_as_resolved": "0.95 eV"}}}, "known_limit": "Our DFT code often warns that a k-mesh, which is shifted off Γ, lacks the crystal's symmetry. For 107 bulk crystals with that warning, the HSE06 gaps were within 0.1 eV of VASP's. Its effect on the slabs is untested.", "warnings": ["Nothing tests how far the two crystals would react in time, or whether this interface could be grown. Other faces, endings or oxygen contents can give very different values."], "caution": "Some of these results are doubtful; see the notes after them.", "substrate": {"formula": "BaNiO3", "space_group": "P6_3/mmc", "lattice_lengths_A": [5.616, 5.616, 4.764], "face": "(11-20)", "cells_in_the_ending": 1, "outer_planes_before_relaxing": "O₂, Ba₂Ni₂O₂ at 1.2 Å, O₂ at 2.5 Å, O₂ at 2.8 Å", "on_the_relaxed_bare_face": "each element's outermost atom lies at a depth of 0.0 Å for O, 1.2 Å for Ni and 1.2 Å for Ba", "hse06_gap_eV": 3.2, "r2scan_rvv10_gap_without_spin_orbit_coupling_eV": 1.62, "spin_orbit_coupling_included": true, "bare_ionisation_energy_eV": 7.12, "bare_electron_affinity_eV": 3.92}, "film": {"formula": "Ca4Sb2O", "space_group": "I4/mmm", "lattice_lengths_A": [4.679, 4.679, 16.253], "face": "(001)", "cells_in_the_ending": 1, "outer_planes_before_relaxing": "Ca, Sb at 0.4 Å, Ca₂O at 2.7 Å", "on_the_relaxed_bare_face": "each element's outermost atom lies at a depth of 0.0 Å for Ca, 0.2 Å for Sb and 2.4 Å for O", "note": "The lattice lengths are the unstrained crystal's, and the bare levels the strained film's.", "hse06_gap_eV": 1.36, "r2scan_rvv10_gap_without_spin_orbit_coupling_eV": 1.24, "spin_orbit_coupling_included": true, "bare_ionisation_energy_eV": 4.17, "bare_electron_affinity_eV": 2.81}, "fit": "2 cells of Ca₄Sb₂O(001) on 1 of BaNiO₃(11-20), with [010] along [0001], in 46.3 Å² and 122 atoms; the film is strained by +3.9% and +1.8% in the plane and −1.3% along its normal", "values": {"valence_offset_eV": 2.6, "conduction_offset_eV": 0.77, "work_of_separation_J_per_m2": 1.34, "shortest_distance_across_A": 2.07, "interface_dipole_eV": -0.35, "alignment": "staggered (type II), with the lower conduction edge in BaNiO₃ and the higher valence edge in Ca₄Sb₂O"}, "standard_errors": {}, "definitions": {"valence_offset_eV": "The film's valence edge less the substrate's.", "conduction_offset_eV": "The film's conduction edge less the substrate's.", "work_of_separation_J_per_m2": "The energy to part the interface into two relaxed slabs, with the film still strained.", "shortest_distance_across_A": "The shortest distance between an atom of the substrate and one of the film.", "interface_dipole_eV": "How far joining raises the film's levels against the substrate's, from where a common vacuum level puts them."}, "search": ["the learned potential PET-MAD, with D3's dispersion, relaxed 32 placings, and has a work of separation of 1.48 J/m² for this one", "BaNiO₃ ends, before relaxing and in one cell of its face, in O₂, Ba₂Ni₂O₂ at 1.2 Å, O₂ at 2.5 Å, O₂ at 2.8 Å", "Ca₄Sb₂O ends, before relaxing and in one cell of its face, in Ca, Sb at 0.4 Å, Ca₂O at 2.7 Å"], "other_endings": [], "bonding": "shortest distance across 2.07 Å (Sb–O, the film's atom first); contacts within 1.17 times their covalent radii and 0.7 Å of both atoms' shortest: Sb–O 2.2 per nm² at 2.07 Å, Ca–O 12.9 per nm² at 2.24–2.45 Å, Sb–Ba 2.2 per nm² at 3.82 Å", "structure": {"cell_A": [[4.764, 0.0, 0.0], [0.0, 9.726, 0.0], [0.0, 0.0, 60.48]], "symbols": "O O Ba Ba Ni Ni O O O O O O Ba Ba Ni Ni O O O O O O Ba Ba Ni Ni O O O O O O Ba Ba Ni Ni O O O O O O Ba Ba Ni Ni O O O O O O Ba Ba Ni Ni O O O O O O Ba Ba Ni Ni O O O O O O Ba Ba Ni Ni O O O O Ca Sb Ca Ca O Sb Ca Ca Sb Ca Ca O Sb Ca Ca Sb Ca Ca O Sb Ca Ca Sb Ca Ca O Sb Ca Ca Sb Ca Ca O Sb Ca Ca Sb Ca Ca O Sb Ca", "substrate_atoms": 80, "positions_from_the_learned_potential_A": [[1.18, 9.01, 7.87], [3.56, 0.71, 7.87], [1.19, 6.75, 9.11], [3.56, 2.98, 9.11], [2.37, 0.0, 9.04], [4.75, 0.0, 9.04], [3.56, 8.26, 9.08], [1.18, 1.46, 9.08], [3.56, 0.74, 10.34], [1.18, 8.98, 10.34], [1.19, 4.15, 10.44], [3.57, 5.58, 10.44], [1.18, 1.58, 11.86], [3.57, 8.14, 11.86], [2.38, 4.86, 11.72], [0.0, 4.86, 11.72], [3.57, 3.42, 11.74], [1.19, 6.31, 11.74], [3.57, 5.57, 12.97], [1.19, 4.16, 12.97], [1.19, 9.01, 13.4], [3.57, 0.72, 13.4], [1.19, 6.48, 14.65], [3.57, 3.24, 14.65], [2.38, 0.0, 14.65], [0.0, 0.0, 14.65], [3.57, 8.28, 14.65], [1.19, 1.44, 14.65], [3.57, 0.72, 15.89], [1.19, 9.01, 15.89], [1.19, 4.14, 16.2], [3.57, 5.58, 16.2], [1.19, 1.62, 17.45], [3.57, 8.11, 17.45], [2.38, 4.86, 17.45], [0.0, 4.86, 17.45], [3.57, 3.42, 17.45], [1.19, 6.31, 17.45], [3.57, 5.58, 18.7], [1.19, 4.14, 18.7], [1.19, 9.01, 19.01], [3.57, 0.72, 19.01], [1.19, 6.48, 20.26], [3.57, 3.24, 20.26], [2.38, 0.0, 20.26], [0.0, 0.0, 20.26], [3.57, 8.28, 20.26], [1.19, 1.44, 20.26], [3.57, 0.72, 21.51], [1.19, 9.01, 21.51], [1.19, 4.14, 21.82], [3.57, 5.58, 21.82], [1.19, 1.62, 23.07], [3.57, 8.11, 23.07], [2.38, 4.86, 23.07], [0.0, 4.86, 23.07], [3.57, 3.42, 23.07], [1.19, 6.31, 23.07], [3.57, 5.58, 24.32], [1.19, 4.14, 24.32], [1.22, 9.01, 24.71], [3.6, 0.72, 24.7], [1.2, 6.46, 25.83], [3.57, 3.29, 25.83], [2.41, 0.0, 25.94], [0.03, 0.0, 25.94], [3.6, 8.28, 25.94], [1.22, 1.45, 25.92], [3.6, 0.73, 27.24], [1.22, 9.0, 27.24], [1.12, 4.15, 27.54], [3.53, 5.62, 27.45], [1.17, 1.68, 28.5], [3.64, 8.02, 28.52], [2.31, 4.9, 28.74], [4.7, 4.89, 28.76], [3.5, 3.37, 28.74], [1.12, 6.31, 28.76], [3.5, 5.59, 30.05], [1.09, 4.0, 30.32], [3.44, 2.3, 52.61], [1.05, 9.59, 52.38], [1.06, 7.16, 50.15], [3.44, 9.59, 50.15], [3.44, 7.16, 50.2], [1.06, 9.59, 47.94], [3.44, 7.16, 47.53], [1.06, 9.59, 44.77], [3.44, 7.16, 44.36], [3.44, 9.59, 42.14], [1.06, 7.16, 42.14], [1.06, 9.59, 42.14], [3.44, 7.16, 39.92], [1.06, 9.59, 39.52], [3.44, 2.3, 36.75], [1.06, 9.59, 36.35], [1.06, 2.15, 34.09], [3.44, 9.67, 34.01], [3.44, 2.28, 34.43], [1.04, 9.45, 31.75], [3.42, 7.02, 31.8], [3.44, 7.16, 52.61], [1.05, 4.73, 52.38], [1.06, 2.29, 50.15], [3.44, 4.73, 50.15], [3.44, 2.3, 50.2], [1.06, 4.73, 47.94], [3.44, 2.3, 47.53], [1.06, 4.73, 44.77], [3.44, 2.3, 44.36], [3.44, 4.73, 42.14], [1.06, 2.3, 42.14], [1.06, 4.73, 42.14], [3.44, 2.3, 39.92], [1.06, 4.73, 39.52], [3.44, 7.16, 36.75], [1.06, 4.73, 36.35], [1.05, 7.31, 34.24], [3.45, 4.64, 34.35], [3.44, 7.15, 34.23], [1.07, 4.75, 32.35], [3.47, 3.39, 30.93]], "relaxed_positions_A": [[1.18, 9.01, 7.87], [3.56, 0.71, 7.87], [1.19, 6.75, 9.11], [3.56, 2.98, 9.11], [2.37, 0.0, 9.04], [4.75, 0.0, 9.04], [3.56, 8.26, 9.08], [1.18, 1.46, 9.08], [3.56, 0.74, 10.34], [1.18, 8.98, 10.34], [1.19, 4.15, 10.44], [3.57, 5.58, 10.44], [1.18, 1.58, 11.86], [3.57, 8.14, 11.86], [2.38, 4.86, 11.72], [0.0, 4.86, 11.72], [3.57, 3.42, 11.74], [1.19, 6.31, 11.74], [3.57, 5.57, 12.97], [1.19, 4.16, 12.97], [1.19, 9.01, 13.4], [3.57, 0.72, 13.4], [1.19, 6.48, 14.65], [3.57, 3.24, 14.65], [2.38, 0.0, 14.65], [0.0, 0.0, 14.65], [3.57, 8.28, 14.65], [1.19, 1.44, 14.65], [3.57, 0.72, 15.89], [1.19, 9.01, 15.89], [1.19, 4.14, 16.2], [3.57, 5.58, 16.2], [1.19, 1.62, 17.45], [3.57, 8.11, 17.45], [2.38, 4.86, 17.45], [0.0, 4.86, 17.45], [3.57, 3.42, 17.45], [1.19, 6.31, 17.45], [3.57, 5.58, 18.7], [1.19, 4.14, 18.7], [1.19, 9.01, 19.01], [3.57, 0.72, 19.01], [1.19, 6.48, 20.26], [3.57, 3.24, 20.26], [2.38, 0.0, 20.26], [0.0, 0.0, 20.26], [3.57, 8.28, 20.26], [1.19, 1.44, 20.26], [3.57, 0.72, 21.51], [1.19, 9.01, 21.51], [1.19, 4.14, 21.82], [3.57, 5.58, 21.82], [1.19, 1.62, 23.07], [3.57, 8.11, 23.07], [2.38, 4.86, 23.07], [0.0, 4.86, 23.07], [3.57, 3.42, 23.07], [1.19, 6.31, 23.07], [3.57, 5.58, 24.32], [1.19, 4.14, 24.32], [1.22, 9.03, 24.67], [3.6, 0.74, 24.67], [1.18, 6.42, 25.89], [3.56, 3.3, 25.9], [2.41, 0.02, 25.91], [0.03, 0.02, 25.91], [3.6, 8.31, 25.88], [1.22, 1.45, 25.91], [3.6, 0.73, 27.19], [1.22, 9.02, 27.18], [1.13, 4.08, 27.51], [3.52, 5.64, 27.27], [1.16, 1.7, 28.58], [3.59, 7.94, 28.47], [2.31, 4.89, 28.69], [4.73, 4.88, 28.69], [3.52, 3.34, 28.83], [1.13, 6.28, 28.66], [3.51, 5.58, 29.96], [1.12, 3.09, 31.56], [3.49, 2.39, 52.63], [1.1, 9.69, 52.4], [1.11, 7.25, 50.17], [3.49, 9.68, 50.17], [3.49, 7.25, 50.22], [1.11, 9.69, 47.96], [3.49, 7.25, 47.55], [1.11, 9.69, 44.79], [3.49, 7.25, 44.38], [3.49, 9.68, 42.16], [1.11, 7.25, 42.16], [1.11, 9.69, 42.16], [3.49, 7.25, 39.94], [1.11, 9.69, 39.54], [3.49, 2.39, 36.77], [1.11, 9.69, 36.37], [1.11, 2.32, 33.81], [3.49, 9.73, 34.04], [3.49, 2.4, 34.24], [1.1, 9.27, 31.73], [3.48, 7.03, 31.75], [3.49, 7.25, 52.63], [1.1, 4.82, 52.4], [1.11, 2.39, 50.17], [3.49, 4.82, 50.17], [3.49, 2.39, 50.22], [1.11, 4.82, 47.96], [3.49, 2.39, 47.55], [1.11, 4.82, 44.79], [3.49, 2.39, 44.38], [3.49, 4.82, 42.16], [1.11, 2.39, 42.16], [1.11, 4.82, 42.16], [3.49, 2.39, 39.94], [1.11, 4.82, 39.54], [3.49, 7.25, 36.77], [1.11, 4.82, 36.37], [1.11, 7.34, 34.33], [3.49, 4.77, 34.39], [3.49, 7.22, 34.29], [1.11, 5.05, 32.25], [3.5, 3.39, 31.07]], "largest_force_eV_per_A": 0.075}, "notes_on_the_results": {"warnings": ["Alone, the slab of BaNiO₃ has states deep in its gap, as a face that isn't fully reconstructed does. Its bare levels, the dipole and the work may therefore be far from a real surface's, and so may the line-up where the crystals hardly bond.", "The joined cell has rearranged, moving an atom of O in BaNiO₃ by 1.9 Å, and another search could end elsewhere.", "The crystals have begun to react or mix, and the values include that. These atoms have lost at least half of their shortest bonds to their own crystal, and are bonded to the other: 1 O of BaNiO₃ (from Ni to Sb)."]}, "run_times": ["structure search with the learned potential PET-MAD and D3 (122 atoms): 201 s on 16 vCPUs (Intel Xeon).", "r²SCAN+rVV10 potentials and edges of a bulk crystal in our DFT code, 2 runs (7 to 10 atoms): 5 to 9 s each on 16 vCPUs (AMD EPYC).", "HSE06 band edges of a bulk crystal in our DFT code, 2 runs (7 to 10 atoms): 9 s each on 16 vCPUs (AMD EPYC).", "r²SCAN+rVV10 relaxation of a slab in our DFT code, 3 runs (42 to 122 atoms): 32 to 2,202 s each on 16 vCPUs (Intel Xeon).", "r²SCAN+rVV10 single point of a slab in our DFT code, 3 runs (42 to 122 atoms): 26 to 214 s each on 16 vCPUs (Intel Xeon)."]}